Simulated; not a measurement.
{"property": "local vibrational modes of a defect", "host": "α-quartz SiO₂", "formula": "SiO2", "defect": "F on a site of O paired with F on a site of O", "symbol": "F_O–F_O", "charge": "0", "space_group_of_the_host": "P3_221", "series": ["Local modes of F on a site of O paired with another defect, in α-quartz SiO₂", "Local modes of F_O–F_O in α-quartz SiO₂, by charge", "Local modes of F_O–F_O(0) across hosts"], "method": "Every value is calculated by DFT, and not measured, in the plane-wave PAW program VASP 6.6.1, and is in the meta-GGA r²SCAN unless it's under another method's name. The cell has 72 sites, on the lattice of r²SCAN in our DFT code, with one mean-value k-point, a cutoff of 500 eV and the PAW files F_GW_new, O_GW_new and Si. Each run began with a rough one in PBEsol. The form and spin that it starts from were the lowest at this charge in HSE06, in a search of many sites, shapes and spins in our DFT code, on an earlier build, in which this charge is stable for some Fermi levels. That leaves out states whose carrier spreads into the host's bands. Such a search misses a lower form in about 4% of cases. r²SCAN relaxed that start, and moved each light atom (F#2 and F#1) by ±0.02 Å along three axes. The other force constants began as the perfect supercell's in r²SCAN, with guessed springs for new bonds. Those that a local mode needs were then calculated, by further moves along it, until at least 95% of it lay along calculated moves. That analysis is by our own code. To compare methods, the screened hybrid HSE06 and the GGAs PBEsol and RPBE were each set to relax the defect in that cell, and to move it there along the highest of those modes, up to three (only the highest of a degenerate set), allowing for a small change in their shape. All keep that one lattice. Each method's own would change its values. There is no dispersion term, spin–orbit coupling, temperature or zero-point expansion of the lattice.", "lab_check": "For modes of heavier atoms, r²SCAN passed a check against 45 measured lines in semiconductors, with none in an oxide. It found no mode for one. Its harmonic values of the rest were 2.0% off on average and 9% at worst, and its changes between defects in one host were 8% off, with the right sign in 269 of the 270 that were over 3%. HSE06 was about 2% off, and PBEsol and RPBE 3 to 4% too low. Over both H and heavier atoms, 45 isotope shifts were 4.6% off. Most of the measured lines were read in abstracts, reviews and tables, and no mode in a gap of the host's bands was among them.", "known_error": "In 95 defects in oxides, nitrides and other crystals with wide gaps, a cell of about twice this size changed local modes by 0.5% on average and 2.6% at most, but for one that relaxed otherwise. A 2×2×2 k-mesh changed those of about 120 defects by 0.2% on average and 3% at most. Harder PAW files at 950 eV changed 115 defects' modes by 0.5% on average and 7% at most. Moving every atom changed three defects' by at most 0.2%. A mode near a band's edge can count as local in one cell and not in another, and one can be missed if it's weakly localised, above all in a gap, or if it lies mostly on a displaced neighbour. Under 1,000 cm⁻¹ HSE06's values, which come from its forces, are now and then rough. ", "definitions": "A local mode here lies outside the perfect crystal's phonon bands (over 1% above their top, or in a gap and 2.5% clear of them), and has at least 30% of its kinetic energy on the light atoms and their neighbours. The defect's other atoms may have modes of their own, which are given apart, and only where they were calculated and lie over 2% above the bands. The point group is that of the atoms within about 3 Å of the defect, to 0.05 Å. Modes that it makes degenerate are given as one, at their mean, since the cell's shape and its k-points can split them, and can lower the point group too. Wavenumbers are harmonic unless they're called anharmonic, and are for each element's commonest isotope. Whether a mode shows in infrared absorption or Raman scattering isn't calculated. A light atom's force constants and own wavenumbers are with every other atom held, along its three principal axes, and aren't lines of a spectrum. Its quartiles are those of the wavenumbers among which its kinetic energy along that axis is shared once all atoms move. Inside the host's bands these are rough, since they rest mostly on the perfect crystal's force constants, and are no sharp lines. A small v is a vacancy.", "notes": ["In the search r²SCAN preferred a somewhat different structure, so in r²SCAN this one may be metastable."], "structure_in_r²SCAN": {"shape": "One F lies between the sites, with 1 Si at 1.60 Å. One F lies 0.82 Å from a 2-fold site of O, with 1 Si at 1.57 Å. A 2-fold site of O is empty, 1.38 Å from the F and 3.25 Å from the F. Those two atoms are 2.34 Å apart. Of the host's other atoms, these have drawn together: Si–Si from 3.06 to 2.34 Å.", "point_group": "C1", "atoms_Å": {"F#1": "0.000 0.000 0.000", "F#2": "1.209 -1.848 -0.761", "Si#3": "0.692 -2.681 -1.991", "Si#4": "1.479 0.436 0.423"}, "largest_force_left_eV/Å": 0.004}, "electrons_in_r²SCAN": {"net_spin_μB": 0, "least_gap_within_one_spin_at_the_k_point_eV": 6.24, "energies_of_other_net_spins_above_it_unrelaxed_eV": {"2 μB": 5.65}}, "top_of_the_host's_phonon_bands_in_r²SCAN": "1226 cm⁻¹, from the force constants of a perfect cell of 144 sites. Those lack the long-range field of the longest longitudinal optical waves, which may lie higher, or in a gap. Without that field a gap among the optical bands can also close, and a mode in it then isn't listed.", "local_modes": [{"r²SCAN_wavenumber_cm⁻¹": 948, "degeneracy": 1, "lies": "in the gap between the host's phonon bands, from 861 to 1062 cm⁻¹", "motion": "It mainly stretches Si#3–F#2.", "shares_of_its_kinetic_energy": {"F#2": 0.51, "Si#3": 0.41}, "moves_for_a_longest_of_1": {"F#1": "-0.01 -0.07 -0.03", "F#2": "0.30 0.55 0.78", "Si#3": "-0.22 -0.40 -0.58", "Si#4": "0.00 0.06 0.06"}, "changes_of_bonds_with_those_moves": {"F#2–Si#3": 1.74}, "direction_of_F#2's_move": "39° from the c axis", "isotopes_in_r²SCAN": [{"change": "³⁰Si in place of ²⁸Si at Si#3", "wavenumber_cm⁻¹": 936, "shift_cm⁻¹": -12.9}], "by_method_cm⁻¹": {"r²SCAN": 948, "HSE06": 954, "PBEsol": 924, "RPBE": 914, "r²SCAN on a shifted 2×2×2 k-mesh": 951}, "methods'_range_as_%_of_their_mean": 4.3}], "light_atoms_in_r²SCAN": [{"atom": "F#2", "neighbours_Å": {"Si#3": 1.573}, "principal_axes": [{"axis": "-0.28 -0.58 -0.77", "force_constant_eV/Å²": 39.1, "own_wavenumber_cm⁻¹": 748, "quartiles_cm⁻¹": [440, 950, 950]}, {"axis": "-0.80 0.58 -0.14", "force_constant_eV/Å²": 5.5, "own_wavenumber_cm⁻¹": 281, "quartiles_cm⁻¹": [160, 250, 340]}, {"axis": "-0.52 -0.58 0.62", "force_constant_eV/Å²": 3.25, "own_wavenumber_cm⁻¹": 216, "quartiles_cm⁻¹": [0, 80, 290]}]}, {"atom": "F#1", "neighbours_Å": {"Si#4": 1.598}, "principal_axes": [{"axis": "-0.92 -0.30 -0.27", "force_constant_eV/Å²": 31.9, "own_wavenumber_cm⁻¹": 675, "quartiles_cm⁻¹": [260, 730, 880]}, {"axis": "-0.40 0.79 0.47", "force_constant_eV/Å²": 5.87, "own_wavenumber_cm⁻¹": 290, "quartiles_cm⁻¹": [190, 280, 340]}, {"axis": "-0.07 -0.54 0.84", "force_constant_eV/Å²": 2.54, "own_wavenumber_cm⁻¹": 191, "quartiles_cm⁻¹": [110, 150, 180]}]}], "bonds_by_method_Å": {"F#2–Si#3": {"r²SCAN": 1.573, "HSE06": 1.572, "PBEsol": 1.584, "RPBE": 1.591, "r²SCAN on a shifted 2×2×2 k-mesh": 1.573}, "F#1–Si#4": {"r²SCAN": 1.598, "HSE06": 1.593, "PBEsol": 1.608, "RPBE": 1.616, "r²SCAN on a shifted 2×2×2 k-mesh": 1.598}}, "host_crystal": {"primitive_cell_Å": ["4.9192 0.0000 0.0000", "-2.4596 4.2602 0.0000", "0.0000 0.0000 5.4160"], "supercell_matrices": {"72 sites": [[-1, -2, -1], [1, 2, -1], [2, 0, -1]]}}, "run_times": ["r²SCAN relaxation, force constants and local modes, in VASP, in the small cell (72 atoms): 1,936 s on 16 vCPUs (AMD EPYC).", "HSE06 relaxation and displacements, in VASP, in the small cell (72 atoms): 3,714 s on 16 vCPUs (Intel Xeon).", "PBEsol relaxation and displacements, in VASP, in the small cell (72 atoms): 904 s on 16 vCPUs (AMD EPYC).", "RPBE relaxation and displacements, in VASP, in the small cell (72 atoms): 622 s on 16 vCPUs (Intel Xeon).", "r²SCAN relaxation and displacements, in VASP, in the small cell, on a 2×2×2 k-mesh (72 atoms): 1,036 s on 16 vCPUs (AMD EPYC).", "r²SCAN single point at another spin, in VASP, in the small cell (72 atoms): 114 s on 16 vCPUs (AMD EPYC)."]}